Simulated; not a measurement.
{"reaction": "RhF6 + PH3 → Rh(PH2)F5 + HF", "what": "Protolysis in the gas: the PH2 of PH3 takes the place of F on Rh, and that leaves with its H.", "about": "One reaction of two uncharged molecules in the gas. The first is a precursor for atomic layer or chemical vapour deposition, a fragment of one or the product of its earlier exchanges, and the other a co-reactant, etchant, by-product or radical that it may meet. Such reactions run where doses overlap, and are only analogues of those on a surface. The reaction was listed by rule, so the same pair may react faster in another way, and its molecules may never have been made. Each is taken as a monomer, though some, such as BH3 and many of Al's, dimerise. Formulas show which atoms are joined, and no multiple bonds.", "method": {"program": "PySCF 2.15.1, in Gaussian basis sets with density fitting. Elements beyond Kr have scalar-relativistic core potentials, and lighter ones no relativity.", "search": "The learned potential OrbMol-v2 searched each molecule's shapes, conformers and spins. It sought the path from random guesses with the bonds half made, and by drawing the free molecules together, and followed each saddle down on both sides. Isomers of one complex are taken to interconvert freely.", "structures": "The lowest few forms of each molecule and the lowest path's saddles were relaxed in ωB97X-D3(BJ), in def2-TZVP with def2-SVP on C and H. So were that path's intermediates, and the reactants' complex and the deepest one where the potential binds them by over 34 kJ/mol, in one whole spin. That functional also gave the harmonic vibrations (by finite differences), the dipoles, the Mayer bond orders and the Hirshfeld charges, whose free atoms are spherical, spin-restricted Hartree–Fock ones.", "energies": "Single points on those structures in def2-TZVPD, with no counterpoise correction. ωB97M-V is the main method, and each molecule has the spin that is lowest in it. Open shells are unrestricted, and so is a singlet saddle, pair's complex or molecule with a partly filled d shell, where ωB97X-D3(BJ) finds that lower. Those states were tested for stability only in that functional, from which the others start. The d⁰ molecules of Cr, Ru and Os were tested too, unless a doubt says otherwise, but are taken as open shells only where all four functionals prefer that by 8 kJ/mol or more, since exact exchange favours it. Other singlet molecules are restricted and untested. r²SCAN has no exact exchange, and usually puts barriers too low. Spin–orbit coupling is left out, but for the levels of free O, OH and halogen atoms, which are from separate first-order PBE0 runs in our DFT code.", "CCSD(T)": "On restricted Hartree–Fock orbitals with a frozen core, in def2-TZVPP, plus MP2's change on going to def2-QZVPP. It isn't extrapolated to a complete basis. Transition metals' outer s and p shells, and the d shells of Ga to Br and In to I, are correlated in these valence bases with no counterpoise correction, which overbinds their saddles and complexes (by up to 26 kJ/mol, or 39%, in a few tests in MP2).", "thermal_terms": "Ideal gases at 1 bar, of rigid rotors with unscaled harmonic vibrations, each in one conformer. The entropy of modes under about 100 cm⁻¹ is damped by Grimme's formula. All the methods share these terms."}, "known_errors": ["Against measurements on small molecules, ωB97M-V missed three of our five marks. Its reaction enthalpies are off by 7 kJ/mol on average (8%) in 27 cases with no transition metal, which passed, and by 20 (24%) in 14 with one, which missed. Its 16 rates of abstraction are off threefold on average, which passed. Its 12 other rates are off twentyfold, and their changes between like cases by 106%, which missed. The worst are its only two of transition metals: Ti(NMe2)4 with NH3 is ten million times too slow, for no known reason, and Fe(CO)4 with H2, which changes spin, 20,000 times too fast. Its 20 activation energies are off by 7 kJ/mol (42%), which missed. In that order CCSD(T), which lacks that Ti case, is off by 6%, 16%, elevenfold, eightfold and 21%. Four more cases have no calculated rate. Nearly all the rates are of silanes and germanes, and none is of Mo, W, Ru, Rh or Ir, nor of an exchange between centres, a silylation, an addition to an oxo or a transfer of O.", "In 47 random cases with a rate, most of them small, a separate search from other random starts gave one over ten times higher in 1 (2%), by 300,000 times, and over ten times lower in 2.", "DFT refines only the potential's lowest saddle for a stage, unless that fails. "], "caution": "Some of these results are doubtful; see the notes after them.", "molecules": {"RhF6": {"spin": "quartet", "reacting_bonds": ["Rh–F 1.81 Å, order 0.90"], "charges_e": ["Rh +1.05"], "dipole_D": 0.0, "symmetry_number": 24}, "PH3": {"spin": "singlet", "reacting_bonds": ["H–P 1.42 Å, order 0.98"], "dipole_D": 0.72, "symmetry_number": 3}, "Rh(PH2)F5": {"spin": "quartet", "reacting_bonds": ["Rh–P 2.33 Å, order 0.77"], "charges_e": ["Rh +0.79"], "dipole_D": 7.14, "symmetry_number": 1}, "HF": {"spin": "singlet", "reacting_bonds": ["H–F 0.93 Å, order 0.97"], "dipole_D": 1.9, "symmetry_number": 1}}, "reaction_enthalpy_at_298_K_kJ_mol": {"ωB97M-V": -208.0, "PW6B95-D3(BJ)": -191.1, "PBE0-D3(BJ)": -181.7, "r²SCAN-D4": -108.5, "CCSD(T)": -196.7, "range": "99.5 kJ/mol, 56% of their mean size", "signs": "agree"}, "of_which_zero_point_kJ_mol": -0.7, "reaction_entropy_at_298_K_J_mol_K": 29.0, "ωB97M-V_reaction_free_energy_at_1_bar_kJ_mol": {"100 °C": -218.6, "200 °C": -221.3, "300 °C": -224.3, "400 °C": -227.3}, "paths": [{"whole_spin": "quartet", "tries": 240, "path": "None was found, which doesn't show that the reaction is slow.", "lowest_complexes_found": [{"what": "the reactants' complex", "enthalpy_over_the_free_reactants_at_298_K_kJ_mol": {"ωB97M-V": -167.7, "PW6B95-D3(BJ)": -147.4, "PBE0-D3(BJ)": -135.7, "r²SCAN-D4": -79.7, "range": "88.0 kJ/mol, 66% of their mean size", "signs": "agree"}, "entropy_at_298_K_J_mol_K": -114.3, "parting": ["Rh–F 1.99 Å, order 0.43", "H–P 1.40 Å, order 0.94"], "forming": ["Rh–P 3.42 Å, order 0.00", "H–F 2.28 Å, order 0.00"], "other_bonds_between_the_two": ["F–P 2.06 Å, order 0.39"], "charge_on_the_first_reactants_atoms_e": -0.53, "spin_on_them": 2.12}]}], "doubts": ["Some of these results are doubtful; see the notes after them."], "notes_on_the_results": {"caution": ["No doublet minimum was found for Rh(PH2)F5. In ωB97X-D3(BJ) every such start rearranged, the best to a form at least 317 kJ/mol lower, in which a new F–P bond has formed and a ligand has left the Rh. So the values below are for a high-lying quartet, and not for what the pair would really form."], "doubts": ["In ωB97X-D3(BJ) Rh(PH2)F5 has a doublet form at least 317 kJ/mol lower, in which a new F–P bond has formed and a ligand has left the Rh, so it may not last."]}, "run_times": ["search over shapes, conformers and spins, with the learned potential OrbMol-v2, 4 runs (2 to 9 atoms): 12 to 48 s each on 4 vCPUs (AMD EPYC, Intel Xeon).", "ωB97X-D3(BJ) relaxations and vibrations, and single points in four functionals, in PySCF (7 atoms): 8,030 s on 16 vCPUs (AMD EPYC).", "ωB97X-D3(BJ) relaxations and vibrations, and single points in four functionals, in PySCF, 2 runs (2 to 4 atoms): 10 to 21 s each on 4 vCPUs (AMD EPYC).", "ωB97X-D3(BJ) relaxations and vibrations, and single points in four functionals, in PySCF (9 atoms): 9,476 s on 8 vCPUs (AMD EPYC).", "search for a reaction's path, with the learned potential OrbMol-v2, 2 runs (11 atoms): 280 to 505 s each on 16 vCPUs (AMD EPYC, Intel Xeon).", "ωB97X-D3(BJ) relaxation of a complex, its vibrations, and single points in four functionals, in PySCF (11 atoms): 3,389 s on 8 vCPUs (AMD EPYC).", "CCSD(T) in a triple-zeta basis, and MP2 in that and a quadruple-zeta one, in PySCF (7 atoms): 4,445 s on 16 vCPUs (AMD EPYC).", "CCSD(T) in a triple-zeta basis, and MP2 in that and a quadruple-zeta one, in PySCF, 2 runs (2 to 4 atoms): 4 to 7 s each on 4 vCPUs (AMD EPYC).", "CCSD(T) in a triple-zeta basis, and MP2 in that and a quadruple-zeta one, in PySCF (9 atoms): 10,009 s on 32 vCPUs (AMD EPYC)."]}